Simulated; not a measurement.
{"series": "Pairs of La on a site of Zr with a defect on a site of O in monoclinic ZrO2, at the charge 0", "what_changes": "the partner", "about": "These values are gathered from the members' own records, and the series may have further members that aren't given here. A pair of members is compared in the methods that have both. The methods disagree on it if two put it in opposite orders, each by more than any stated margin, and it's otherwise too close to tell if one is within that margin. Signs are counted likewise. A percentage is null where the mean size is within the margin. Agreement between methods doesn't show that they're right.", "quantities": [{"quantity": "the relaxation volume, in Å³", "methods_and_checks": ["Plane-wave PAW DFT, from supercells' stresses, with each method on its own lattice. Against measurements, and as a share of their mean size, HSE06 missed the volumes of 12 dopants in Si, Ge, GaAs and diamond by 20% on average, the pressure shifts of 16 levels in Si, Ge, GaAs and InP by 19%, and the traceless dipoles of 6 defects in Si and diamond by 26%, with every clear sign right. Most of those levels' shifts are largely the band's own. No other host was checked, and so no oxide or nitride."], "members": [{"member": "C on a site of O", "HSE06": 19.3, "DD-r²SCAN": 19.0, "r²SCAN": 18.8}, {"member": "Cl on a site of O", "HSE06": 16.2, "DD-r²SCAN": 13.9, "r²SCAN": 14.4}, {"member": "F on a site of O", "HSE06": 14.3, "DD-r²SCAN": 13.9, "r²SCAN": 13.9}, {"member": "N on a site of O", "HSE06": 14.9, "DD-r²SCAN": 13.4, "r²SCAN": 13.5}, {"member": "a vacancy of O", "HSE06": 7.8, "DD-r²SCAN": 7.6, "r²SCAN": 7.6}], "agreement": {"margin": 0.7, "all methods": {"on_each_member's_sign": {"agree": 5, "disagree": 0}, "on_each_pair's_order": {"agree": 7, "disagree": 0, "too_close_to_tell": 3}}, "DD-r²SCAN against HSE06": {"on_each_member's_sign": {"agree": 5, "disagree": 0}, "on_each_pair's_order": {"agree": 7, "disagree": 0, "too_close_to_tell": 3}, "mean_difference": -0.94, "mean_absolute_difference_as_percent_of_the_mean_size": 6.5, "mean_absolute_difference_in_changes_between_members_as_percent_of_their_mean_size": 21.7}, "r²SCAN against HSE06": {"on_each_member's_sign": {"agree": 5, "disagree": 0}, "on_each_pair's_order": {"agree": 8, "disagree": 0, "too_close_to_tell": 2}, "mean_difference": -0.86, "mean_absolute_difference_as_percent_of_the_mean_size": 5.9, "mean_absolute_difference_in_changes_between_members_as_percent_of_their_mean_size": 16.9}}}]}